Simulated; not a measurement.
{"series": "added HX (5.5 per nm², or 1/2 for each (1×1) cell of the unreconstructed face), on hydroxylated wurtzite ZnO(0001), with 5.6 bridging OH per nm²", "what_changes": "the halogen X", "about": "These values are gathered from the members' own records, and the series may have further members that aren't given here. A pair of members is compared in the methods that have both. The methods disagree on it if two put it in opposite orders, each by more than any stated margin, and it's otherwise too close to tell if one is within that margin. Signs are counted likewise. A percentage is null where the mean size is within the margin. Agreement between methods doesn't show that they're right.", "quantities": [{"quantity": "the mean energy of HX(g) → HX(surface, split or whole), in eV", "methods_and_checks": ["r²SCAN+rVV10, on the lowest structures that a search on learned potentials and DFT's relaxations found. A mean or a change counts from the starting surface. RPBE, rev-vdW-DF2 and HSE06 are single points on the r²SCAN+rVV10 structures and lattice, and of those only rev-vdW-DF2 has dispersion. The cell keeps the untreated lattice, so a modified layer can be strained. Energies have no zero-point, thermal or spin–orbit terms, and none is a barrier. These values haven't been checked against measurements."], "members": [{"member": "F", "note": "Back bonds broken in the cell: 12 (12 of them to the starting surface's bridging OH, NHₓ or F). Added atoms that lie beneath a neighbour, other than H on N, O or a halogen: 0. Still whole: 0 of the 6 HF. Formed, and still on the surface: 6 H₂O (6 bonded to an atom of the surface).", "r²SCAN+rVV10": -1.65, "RPBE": -1.15, "rev-vdW-DF2": -1.49, "HSE06": -1.45}, {"member": "Cl", "note": "Back bonds broken in the cell: 12 (12 of them to the starting surface's bridging OH, NHₓ or F). Added atoms that lie beneath a neighbour, other than H on N, O or a halogen: 0. Still whole: 0 of the 6 HCl. Formed, and still on the surface: 6 H₂O (6 bonded to an atom of the surface).", "r²SCAN+rVV10": -2.04, "RPBE": -1.32, "rev-vdW-DF2": -1.85, "HSE06": -1.77}], "agreement": {"margin": 0.03, "all methods": {"on_each_member's_sign": {"agree": 2, "disagree": 0}, "on_each_pair's_order": {"agree": 1, "disagree": 0}}, "RPBE against r²SCAN+rVV10": {"on_each_member's_sign": {"agree": 2, "disagree": 0}, "on_each_pair's_order": {"agree": 1, "disagree": 0}, "mean_difference": 0.61, "mean_absolute_difference_as_percent_of_the_mean_size": 33.1, "mean_absolute_difference_in_changes_between_members_as_percent_of_their_mean_size": 56.4}, "rev-vdW-DF2 against r²SCAN+rVV10": {"on_each_member's_sign": {"agree": 2, "disagree": 0}, "on_each_pair's_order": {"agree": 1, "disagree": 0}, "mean_difference": 0.175, "mean_absolute_difference_as_percent_of_the_mean_size": 9.5, "mean_absolute_difference_in_changes_between_members_as_percent_of_their_mean_size": 7.7}, "HSE06 against r²SCAN+rVV10": {"on_each_member's_sign": {"agree": 2, "disagree": 0}, "on_each_pair's_order": {"agree": 1, "disagree": 0}, "mean_difference": 0.235, "mean_absolute_difference_as_percent_of_the_mean_size": 12.7, "mean_absolute_difference_in_changes_between_members_as_percent_of_their_mean_size": 17.9}}}, {"quantity": "the rise of the vacuum level over the slab's inside, in eV", "methods_and_checks": ["r²SCAN+rVV10, on the lowest structures that a search on learned potentials and DFT's relaxations found. A mean or a change counts from the starting surface. RPBE, rev-vdW-DF2 and HSE06 are single points on the r²SCAN+rVV10 structures and lattice, and of those only rev-vdW-DF2 has dispersion. The cell keeps the untreated lattice, so a modified layer can be strained. Energies have no zero-point, thermal or spin–orbit terms, and none is a barrier. These values haven't been checked against measurements. A rebuilt layer's shift of levels depends on the structure that its search ended in, which all the methods share. In 76 such layers a second search moved it by a mean 22% (0.24 eV) in r²SCAN+rVV10, and by up to 2 eV, with a change of sign. It moved 78 plain overlayers' shifts by a mean 4%, and seven of those by 0.05 to 0.5 eV."], "members": [{"member": "F", "r²SCAN+rVV10": 3.13, "RPBE": 2.98, "rev-vdW-DF2": 2.96, "HSE06": 3.35}, {"member": "Cl", "r²SCAN+rVV10": 2.87, "RPBE": 2.74, "rev-vdW-DF2": 2.67, "HSE06": 3.08}], "agreement": {"margin": 0.03, "all methods": {"on_each_member's_sign": {"agree": 2, "disagree": 0}, "on_each_pair's_order": {"agree": 1, "disagree": 0}}, "RPBE against r²SCAN+rVV10": {"on_each_member's_sign": {"agree": 2, "disagree": 0}, "on_each_pair's_order": {"agree": 1, "disagree": 0}, "mean_difference": -0.14, "mean_absolute_difference_as_percent_of_the_mean_size": 4.7, "mean_absolute_difference_in_changes_between_members_as_percent_of_their_mean_size": 7.7}, "rev-vdW-DF2 against r²SCAN+rVV10": {"on_each_member's_sign": {"agree": 2, "disagree": 0}, "on_each_pair's_order": {"agree": 1, "disagree": 0}, "mean_difference": -0.185, "mean_absolute_difference_as_percent_of_the_mean_size": 6.2, "mean_absolute_difference_in_changes_between_members_as_percent_of_their_mean_size": 11.5}, "HSE06 against r²SCAN+rVV10": {"on_each_member's_sign": {"agree": 2, "disagree": 0}, "on_each_pair's_order": {"agree": 1, "disagree": 0}, "mean_difference": 0.215, "mean_absolute_difference_as_percent_of_the_mean_size": 7.2, "mean_absolute_difference_in_changes_between_members_as_percent_of_their_mean_size": 3.8}}}, {"quantity": "the energy to take off ZnX₂(g), in eV", "methods_and_checks": ["r²SCAN+rVV10. Each value is one local removal from the lowest structure that a search found, with ligands from within 5 Å. What stays behind was only relaxed, so a value is an upper bound, and can jump by several eV between members with the atom that was within reach and how well its hole heals. All the methods share those structures, so their agreement doesn't make such a jump a trend in etching. None has been checked against a measurement. RPBE, rev-vdW-DF2 and HSE06 are single points on the r²SCAN+rVV10 structures and lattice, and of those only rev-vdW-DF2 has dispersion. The cell keeps the untreated lattice, so a modified layer can be strained. Energies have no zero-point, thermal or spin–orbit terms, and none is a barrier."], "members": [{"member": "F", "note": "Bonds cut: 3 Zn–O and 1 Zn–F. It had 1 of its 2 ligands, and took 1 from other atoms.", "r²SCAN+rVV10": 4.4, "RPBE": 2.73, "rev-vdW-DF2": 3.82, "HSE06": 3.68}, {"member": "Cl", "note": "Bonds cut: 3 Zn–O and 1 Zn–Cl. It had 1 of its 2 ligands, and took 1 from other atoms.", "r²SCAN+rVV10": 3.98, "RPBE": 1.57, "rev-vdW-DF2": 3.41, "HSE06": 2.83}], "agreement": {"margin": 0.03, "all methods": {"on_each_member's_sign": {"agree": 2, "disagree": 0}, "on_each_pair's_order": {"agree": 1, "disagree": 0}}, "RPBE against r²SCAN+rVV10": {"on_each_member's_sign": {"agree": 2, "disagree": 0}, "on_each_pair's_order": {"agree": 1, "disagree": 0}, "mean_difference": -2.04, "mean_absolute_difference_as_percent_of_the_mean_size": 48.7, "mean_absolute_difference_in_changes_between_members_as_percent_of_their_mean_size": 176.2}, "rev-vdW-DF2 against r²SCAN+rVV10": {"on_each_member's_sign": {"agree": 2, "disagree": 0}, "on_each_pair's_order": {"agree": 1, "disagree": 0}, "mean_difference": -0.575, "mean_absolute_difference_as_percent_of_the_mean_size": 13.7, "mean_absolute_difference_in_changes_between_members_as_percent_of_their_mean_size": 2.4}, "HSE06 against r²SCAN+rVV10": {"on_each_member's_sign": {"agree": 2, "disagree": 0}, "on_each_pair's_order": {"agree": 1, "disagree": 0}, "mean_difference": -0.935, "mean_absolute_difference_as_percent_of_the_mean_size": 22.3, "mean_absolute_difference_in_changes_between_members_as_percent_of_their_mean_size": 102.4}}}, {"quantity": "the energy to take off H₂O(g), in eV", "methods_and_checks": ["r²SCAN+rVV10. Each value is one local removal from the lowest structure that a search found, with ligands from within 5 Å. What stays behind was only relaxed, so a value is an upper bound, and can jump by several eV between members with the atom that was within reach and how well its hole heals. All the methods share those structures, so their agreement doesn't make such a jump a trend in etching. None has been checked against a measurement. RPBE, rev-vdW-DF2 and HSE06 are single points on the r²SCAN+rVV10 structures and lattice, and of those only rev-vdW-DF2 has dispersion. The cell keeps the untreated lattice, so a modified layer can be strained. Energies have no zero-point, thermal or spin–orbit terms, and none is a barrier."], "members": [{"member": "F", "note": "Bonds cut: 1 Zn–O. It had 2 of its 2 ligands already.", "r²SCAN+rVV10": 1.35, "RPBE": 0.9, "rev-vdW-DF2": 1.34, "HSE06": 1.18}, {"member": "Cl", "note": "Bonds cut: 1 Zn–O. It had 2 of its 2 ligands already.", "r²SCAN+rVV10": 1.14, "RPBE": 0.38, "rev-vdW-DF2": 1.0, "HSE06": 0.84}], "agreement": {"margin": 0.03, "all methods": {"on_each_member's_sign": {"agree": 2, "disagree": 0}, "on_each_pair's_order": {"agree": 1, "disagree": 0}}, "RPBE against r²SCAN+rVV10": {"on_each_member's_sign": {"agree": 2, "disagree": 0}, "on_each_pair's_order": {"agree": 1, "disagree": 0}, "mean_difference": -0.605, "mean_absolute_difference_as_percent_of_the_mean_size": 48.6, "mean_absolute_difference_in_changes_between_members_as_percent_of_their_mean_size": 147.6}, "rev-vdW-DF2 against r²SCAN+rVV10": {"on_each_member's_sign": {"agree": 2, "disagree": 0}, "on_each_pair's_order": {"agree": 1, "disagree": 0}, "mean_difference": -0.075, "mean_absolute_difference_as_percent_of_the_mean_size": 6.0, "mean_absolute_difference_in_changes_between_members_as_percent_of_their_mean_size": 61.9}, "HSE06 against r²SCAN+rVV10": {"on_each_member's_sign": {"agree": 2, "disagree": 0}, "on_each_pair's_order": {"agree": 1, "disagree": 0}, "mean_difference": -0.235, "mean_absolute_difference_as_percent_of_the_mean_size": 18.9, "mean_absolute_difference_in_changes_between_members_as_percent_of_their_mean_size": 61.9}}}]}